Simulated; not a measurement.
{"formula": "Tl2EuP4O12", "space_group": "I-4", "property": "Bader charges", "method": {"name": "r²SCAN, with Bader's analysis of the density", "program": "our DFT code", "known_error": "In our tests on over 100 crystals, our DFT code's and VASP's mean charges of an element differed by 0.01 e in the median, and by about 0.3 e at most, in perchlorates, where our DFT code's match a calculation with all the electrons."}, "notes": ["Sites are numbered by element in the order of the structure's list, and are given only where an element's atoms differ by 0.05 e or more.", "A Bader charge is not an oxidation state: in a salt it's usually smaller, and in an alloy it also counts how the atoms share the space.", "Our own script averages the atoms' charges, and gives any maximum of the density on a bond between two like atoms of a non-metal or metalloid to those atoms.", "The values leave out spin–orbit coupling.", "The remaining notes are on the crystal's structure and ground state.", "r²SCAN can make the volume of a compound of divalent Eu 5% too small.", "r²SCAN puts europium's filled 4f states too high, so the real gap may be much wider than r²SCAN's.", "The ground state's two gaps alone don't show whether spin–orbit coupling has inverted the bands.", "With spin–orbit coupling a gap in r²SCAN is usually too narrow, unless the bands are inverted, so it needn't be nearer the real one than the gap without.", "r²SCAN can choose the wrong magnetic order, or give one to a crystal that really has none."], "caution": "The crystal's structure or ground state is in some doubt; see the notes after the results.", "values": {"mean_charges_e": {"Tl": 0.84, "Eu": 1.74, "P": 3.85, "O": -1.57}, "charges_of_unlike_sites_e": {"O1": -1.61, "O2": -1.55, "O3": -1.55}, "mean_basin_volumes_Å3": {"Tl": 28.2, "Eu": 18.0, "P": 3.0, "O": 16.1}}, "structure": {"cell": {"a": 7.589, "c": 10.208}, "sites": [["Tl", "4e", 0, 0, 0.1676], ["Eu", "2c", 0, 0.5, 0.25], ["P", "8g", 0.1552, 0.2151, 0.531], ["O", "8g", 0.0512, 0.8101, 0.5667], ["O", "8g", 0.1214, 0.6805, 0.0464], ["O", "8g", 0.1877, 0.7493, 0.3428]], "relaxed_in": "r²SCAN", "starting_structure": "a guess, made by putting other elements into another crystal's structure, and relaxing or resizing it with learned potentials"}, "ground_state": {"method": "r²SCAN", "program": "our DFT code", "energy_above_hull_meV_per_atom": 3, "magnetic_order": "ferromagnetic", "kind_of_order_is_decided_in_this_method": false}, "notes_on_the_results": {"notes": ["The basins leave out 5% of the cell, where the density is under 0.001 electrons per bohr³.", "The remaining notes are on the crystal's structure and ground state.", "The magnetic order is undecided, since the lowest states are too close to rank with confidence. The spins lie 7.4 Å or more apart and hardly couple, so they would be paramagnetic at all but the lowest temperatures."]}, "run_times": {"this_property": ["Our DFT code, r²SCAN single point with Bader charges (19 atoms, 128 k-points, spin-polarised): 27 s on 16 vCPUs (AMD EPYC)."]}}